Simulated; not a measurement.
{"material": "P6₃/mmc Sc₂O₂S(0001) on Pnma LaYO₃(110)", "family": "junctions of semiconductors and insulators", "design": {"substrate": "LaYO3", "film": "Sc2O2S", "fit": 1}, "method": "One abrupt interface between two stoichiometric slabs in vacuum, at 0 K, with the film strained to the substrate. Indices are on the axes of each space group's standard setting. Each crystal was relaxed beforehand in r²SCAN+rVV10 in VASP. The learned potential PET-MAD ranked its faces and endings, and with D3 chose the arrangement, and but for magnetic metals and some other magnets set the film's thinning and inner displacements and each slab's far face, which DFT holds as they are. r²SCAN+rVV10 in our DFT code (PAW, 480 eV, dipole correction) relaxed up to 6 Å on each side of the interface, and the same atoms of each slab alone, for up to three pairs of endings. The values are those of the pair with the highest work of separation less the cost of its two cuts, which is the potential's less what the bare slabs gain in DFT. Band edges are those of the unstrained bulk crystals in HSE06, plus any spin–orbit shift from r²SCAN in VASP, lined up by the atoms' potentials in each slab's middle, and followed to the interface along any field there.", "check_against_measurements": {"summary": "The valence offsets were compared with published measurements on 103 pairs, whatever face was measured, and the conduction offsets on 40, many of them derived from measured gaps. They were 0.91 and 0.93 eV off (root mean square). Half of the valence offsets were within 0.38 eV, but 19 missed by over 1 eV, and the worst by 3.9 eV. Sorted afterwards, those with a face that is said to be made neutral by a partly filled plane, or with a warning of a field, did no better than predicting no change, and those with a gap of over 6 eV were about 1.2 eV off. The work and the dipole are unchecked. About a fifth of the library was added after this comparison: most of its magnets, ordered alloys and semimetals, every crystal of over 24 atoms, and those with Pr, Nd or a noble gas.", "properties": {"valence offset": {"bar": "missed, with a mean error in a change of 0.92 eV, against a bar of 0.35 and 1.76 for predicting no change", "least_change_taken_as_resolved": "0.95 eV"}, "conduction offset": {"bar": "missed, with a mean error in a change of 0.70 eV, against a bar of 0.35 and 1.42 for predicting no change", "least_change_taken_as_resolved": "0.95 eV"}}}, "warnings": ["Nothing tests how far the two crystals would react in time, or whether this interface could be grown. Other faces, endings or oxygen contents can give very different values."], "caution": "Some of these results are doubtful; see the notes after them.", "substrate": {"formula": "LaYO3", "space_group": "Pnma", "lattice_lengths_A": [6.075, 8.487, 5.868], "face": "(110)", "cells_in_the_ending": 1, "outer_planes_before_relaxing": "La, O₂ at 0.4 Å, O at 0.9 Å, Y₂ at 1.5 Å (the cut goes through a plane of LaO₃, and leaves it partly filled, with O₂)", "on_the_relaxed_bare_face": "each element's outermost atom lies at a depth of 0.0 Å for La, 0.2 Å for O and 1.3 Å for Y", "hse06_gap_eV": 6.36, "r2scan_rvv10_gap_without_spin_orbit_coupling_eV": 4.99, "spin_orbit_coupling_included": true, "bare_ionisation_energy_eV": 5.27, "bare_electron_affinity_eV": -1.08}, "film": {"formula": "Sc2O2S", "space_group": "P6_3/mmc", "lattice_lengths_A": [3.527, 3.527, 12.538], "face": "(0001)", "cells_in_the_ending": 1, "outer_planes_before_relaxing": "O, Sc at 0.5 Å, S at 2.3 Å", "on_the_relaxed_bare_face": "each element's outermost atom lies at a depth of 0.0 Å for O, 0.6 Å for Sc and 2.4 Å for S", "note": "The lattice lengths are the unstrained crystal's, and the bare levels the strained film's.", "hse06_gap_eV": 3.24, "r2scan_rvv10_gap_without_spin_orbit_coupling_eV": 2.39, "spin_orbit_coupling_included": false, "bare_ionisation_energy_eV": 6.02, "bare_electron_affinity_eV": 2.78}, "fit": "6 cells of Sc₂O₂S(0001) on 1 of LaYO₃(110), with [1-100] along [001], in 61.2 Å² and 170 atoms; the film is strained by −1.4% and −4.0% in the plane and +2.2% along its normal", "values": {"valence_offset_eV": 1.43, "conduction_offset_eV": -1.68, "work_of_separation_J_per_m2": 0.95, "shortest_distance_across_A": 1.97, "interface_dipole_eV": 2.18, "alignment": "straddling (type I), with the lower conduction edge in Sc₂O₂S and the higher valence edge in Sc₂O₂S"}, "standard_errors": {}, "definitions": {"valence_offset_eV": "The film's valence edge less the substrate's.", "conduction_offset_eV": "The film's conduction edge less the substrate's.", "work_of_separation_J_per_m2": "The energy to part the interface into two relaxed slabs, with the film still strained.", "shortest_distance_across_A": "The shortest distance between an atom of the substrate and one of the film.", "interface_dipole_eV": "How far joining raises the film's levels against the substrate's, from where a common vacuum level puts them."}, "search": ["the learned potential PET-MAD, with D3's dispersion, relaxed 32 placings, and has a work of separation of 1.11 J/m² for this one", "LaYO₃ ends, before relaxing and in one cell of its face, in La, O₂ at 0.4 Å, O at 0.9 Å, Y₂ at 1.5 Å (the cut goes through a plane of LaO₃, and leaves it partly filled, with O₂)", "Sc₂O₂S ends, before relaxing and in one cell of its face, in O, Sc at 0.5 Å, S at 2.3 Å"], "other_endings": [], "bonding": "shortest distance across 1.97 Å (Sc–O, the film's atom first); contacts within 1.17 times their covalent radii and 0.7 Å of both atoms' shortest: Sc–O 4.9 per nm² at 1.97–2.19 Å, O–La 4.9 per nm² at 2.49–2.74 Å, O–Y 4.9 per nm² at 2.62–2.95 Å", "structure": {"cell_A": [[5.868, 0.0, 0.0], [0.0, 10.437, 0.0], [0.0, 0.0, 51.84]], "symbols": "La O O O Y Y O O La O O La O O Y Y O O La O O La O O Y Y O O La O O La O O Y Y O O La O O La O O Y Y O O La O O La O O Y Y O O La O O La O O Y Y O O La O O La O O Y Y O O O La O Sc S Sc O O Sc S Sc O O Sc S Sc O O Sc S Sc O O Sc S Sc O O Sc S Sc O O Sc S Sc O O Sc S Sc O O Sc S Sc O O Sc S Sc O O Sc S Sc O O Sc S Sc O O Sc S Sc O O Sc S Sc O O Sc S Sc O O Sc S Sc O O Sc S Sc O O Sc S Sc O", "substrate_atoms": 80, "positions_from_the_learned_potential_A": [[0.0, 0.41, 6.61], [0.98, 8.81, 6.93], [3.73, 0.08, 7.01], [5.11, 2.58, 7.29], [3.12, 2.03, 7.98], [0.06, 7.21, 8.02], [1.22, 0.8, 8.53], [2.2, 3.8, 8.87], [2.73, 9.2, 8.77], [4.95, 5.61, 9.18], [1.75, 7.03, 9.25], [0.0, 3.44, 9.34], [5.05, 8.65, 9.35], [4.03, 1.31, 9.77], [5.86, 0.15, 10.4], [2.99, 5.4, 10.24], [1.8, 9.46, 10.96], [0.74, 2.08, 11.31], [0.1, 7.22, 11.36], [4.04, 3.84, 11.53], [1.2, 5.17, 11.67], [3.01, 1.76, 11.85], [3.7, 6.89, 11.87], [4.74, 10.0, 12.19], [2.93, 8.84, 12.81], [0.0, 3.62, 12.81], [1.13, 7.68, 13.42], [2.17, 0.34, 13.75], [2.84, 5.52, 13.8], [4.74, 2.06, 13.98], [1.81, 3.41, 14.11], [5.77, 10.39, 14.29], [5.1, 5.13, 14.34], [4.06, 8.23, 14.66], [0.0, 7.07, 15.28], [2.93, 1.85, 15.28], [1.81, 5.91, 15.89], [0.76, 9.01, 16.22], [0.09, 3.75, 16.27], [4.06, 0.29, 16.45], [1.13, 1.64, 16.58], [3.03, 8.62, 16.76], [3.7, 3.37, 16.81], [4.74, 6.47, 17.13], [2.93, 5.3, 17.75], [0.0, 0.08, 17.75], [1.13, 4.14, 18.36], [2.17, 7.24, 18.69], [2.84, 1.99, 18.74], [4.74, 8.96, 18.92], [1.81, 10.31, 19.05], [5.77, 6.85, 19.23], [5.1, 1.6, 19.28], [4.06, 4.7, 19.6], [0.0, 3.54, 20.22], [2.93, 8.75, 20.22], [1.75, 2.31, 20.83], [0.79, 5.46, 21.18], [0.12, 0.18, 21.26], [4.14, 7.21, 21.34], [1.15, 8.55, 21.53], [3.08, 5.17, 21.78], [3.7, 10.31, 21.64], [4.72, 3.03, 22.06], [2.99, 1.77, 22.54], [0.05, 6.97, 22.78], [1.3, 0.52, 23.37], [2.31, 3.58, 24.03], [2.86, 8.88, 23.6], [4.68, 5.43, 23.79], [2.06, 6.63, 23.73], [5.79, 3.32, 24.21], [5.05, 8.58, 24.05], [4.32, 1.1, 24.24], [0.04, 10.27, 25.14], [3.12, 5.44, 25.27], [1.91, 9.29, 25.76], [0.75, 1.82, 26.03], [4.35, 3.79, 26.04], [2.98, 1.88, 25.87], [2.23, 0.37, 45.23], [1.27, 2.11, 44.62], [0.29, 0.37, 42.82], [1.27, 2.11, 41.01], [2.23, 0.37, 40.47], [1.29, 2.11, 38.81], [2.25, 0.37, 38.25], [0.3, 0.37, 36.44], [2.25, 0.37, 34.63], [1.29, 2.11, 34.07], [2.24, 0.35, 32.43], [1.28, 2.1, 31.89], [0.32, 0.36, 30.13], [1.02, 2.07, 28.22], [2.34, 0.46, 27.81], [2.23, 3.85, 45.23], [1.27, 5.59, 44.62], [0.29, 3.85, 42.82], [1.27, 5.59, 41.01], [2.23, 3.85, 40.47], [1.29, 5.59, 38.81], [2.25, 3.85, 38.25], [0.3, 3.85, 36.44], [2.25, 3.85, 34.63], [1.29, 5.59, 34.07], [2.21, 3.87, 32.42], [1.27, 5.59, 31.87], [0.25, 3.84, 30.01], [1.3, 5.57, 28.35], [2.15, 3.87, 27.53], [5.17, 2.11, 45.23], [4.2, 3.85, 44.62], [3.22, 2.11, 42.82], [4.2, 3.85, 41.01], [5.16, 2.11, 40.47], [4.23, 3.85, 38.81], [5.19, 2.11, 38.25], [3.24, 2.11, 36.44], [5.19, 2.11, 34.63], [4.23, 3.85, 34.07], [5.17, 2.12, 32.44], [4.19, 3.84, 31.87], [3.16, 2.14, 30.15], [4.21, 3.93, 28.12], [4.86, 1.99, 27.85], [2.23, 7.33, 45.23], [1.27, 9.07, 44.62], [0.29, 7.33, 42.82], [1.27, 9.07, 41.01], [2.23, 7.33, 40.47], [1.29, 9.07, 38.81], [2.25, 7.33, 38.25], [0.3, 7.33, 36.44], [2.25, 7.33, 34.63], [1.29, 9.07, 34.07], [2.24, 7.32, 32.4], [1.27, 9.06, 31.88], [0.36, 7.37, 29.99], [1.52, 8.99, 27.66], [2.5, 6.97, 27.32], [5.17, 5.59, 45.23], [4.2, 7.33, 44.62], [3.22, 5.59, 42.82], [4.2, 7.33, 41.01], [5.16, 5.59, 40.47], [4.23, 7.33, 38.81], [5.19, 5.59, 38.25], [3.24, 5.59, 36.44], [5.19, 5.59, 34.63], [4.23, 7.33, 34.07], [5.18, 5.59, 32.39], [4.21, 7.32, 31.87], [3.27, 5.58, 30.02], [4.35, 7.35, 28.26], [5.28, 5.75, 27.57], [5.17, 9.07, 45.23], [4.2, 0.37, 44.62], [3.22, 9.07, 42.82], [4.2, 0.37, 41.01], [5.16, 9.07, 40.47], [4.23, 0.37, 38.81], [5.19, 9.07, 38.25], [3.24, 9.07, 36.44], [5.19, 9.07, 34.63], [4.23, 0.37, 34.07], [5.15, 9.06, 32.4], [4.21, 0.4, 31.91], [3.19, 8.94, 30.0], [4.21, 0.29, 28.62], [5.28, 9.21, 27.41]], "relaxed_positions_A": [[0.0, 0.41, 6.61], [0.98, 8.81, 6.93], [3.73, 0.08, 7.01], [5.11, 2.58, 7.29], [3.12, 2.03, 7.98], [0.06, 7.21, 8.02], [1.22, 0.8, 8.53], [2.2, 3.8, 8.87], [2.73, 9.2, 8.77], [4.95, 5.61, 9.18], [1.75, 7.03, 9.25], [0.0, 3.44, 9.34], [5.05, 8.65, 9.35], [4.03, 1.31, 9.77], [5.86, 0.15, 10.4], [2.99, 5.4, 10.24], [1.8, 9.46, 10.96], [0.74, 2.08, 11.31], [0.1, 7.22, 11.36], [4.04, 3.84, 11.53], [1.2, 5.17, 11.67], [3.01, 1.76, 11.85], [3.7, 6.89, 11.87], [4.74, 10.0, 12.19], [2.93, 8.84, 12.81], [0.0, 3.62, 12.81], [1.13, 7.68, 13.42], [2.17, 0.34, 13.75], [2.84, 5.52, 13.8], [4.74, 2.06, 13.98], [1.81, 3.41, 14.11], [5.77, 10.39, 14.29], [5.1, 5.13, 14.34], [4.06, 8.23, 14.66], [0.0, 7.07, 15.28], [2.93, 1.85, 15.28], [1.81, 5.91, 15.89], [0.76, 9.01, 16.22], [0.09, 3.75, 16.27], [4.06, 0.29, 16.45], [1.13, 1.64, 16.58], [3.03, 8.62, 16.76], [3.7, 3.37, 16.81], [4.74, 6.47, 17.13], [2.93, 5.3, 17.75], [0.0, 0.08, 17.75], [1.13, 4.14, 18.36], [2.17, 7.24, 18.69], [2.84, 1.99, 18.74], [4.74, 8.96, 18.92], [1.81, 10.31, 19.05], [5.77, 6.85, 19.23], [5.1, 1.6, 19.28], [4.06, 4.7, 19.6], [0.0, 3.54, 20.22], [2.93, 8.75, 20.22], [1.75, 2.33, 20.85], [0.79, 5.44, 21.2], [0.11, 0.18, 21.24], [4.14, 7.22, 21.37], [1.15, 8.55, 21.54], [3.08, 5.17, 21.77], [3.69, 10.31, 21.64], [4.73, 3.0, 22.06], [2.99, 1.77, 22.54], [0.06, 6.96, 22.79], [1.3, 0.55, 23.4], [2.31, 3.58, 24.04], [2.87, 8.89, 23.59], [4.69, 5.41, 23.8], [2.06, 6.62, 23.74], [5.79, 3.3, 24.2], [5.06, 8.57, 24.05], [4.31, 1.08, 24.25], [0.04, 10.26, 25.13], [3.12, 5.43, 25.26], [1.91, 9.29, 25.77], [0.74, 1.82, 26.06], [4.34, 3.8, 26.06], [2.98, 1.87, 25.89], [2.23, 0.37, 45.27], [1.26, 2.1, 44.65], [0.28, 0.36, 42.85], [1.26, 2.1, 41.04], [2.22, 0.36, 40.5], [1.29, 2.1, 38.84], [2.24, 0.36, 38.29], [0.3, 0.36, 36.47], [2.24, 0.36, 34.66], [1.28, 2.1, 34.11], [2.23, 0.34, 32.47], [1.27, 2.1, 31.91], [0.32, 0.36, 30.16], [1.0, 2.06, 28.22], [2.34, 0.46, 27.83], [2.23, 3.84, 45.27], [1.26, 5.58, 44.65], [0.28, 3.84, 42.85], [1.26, 5.58, 41.04], [2.22, 3.84, 40.5], [1.29, 5.58, 38.84], [2.24, 3.84, 38.29], [0.3, 3.84, 36.47], [2.24, 3.84, 34.66], [1.28, 5.58, 34.11], [2.21, 3.87, 32.45], [1.27, 5.59, 31.89], [0.25, 3.84, 30.03], [1.3, 5.57, 28.37], [2.13, 3.87, 27.56], [5.16, 2.11, 45.27], [4.19, 3.84, 44.65], [3.21, 2.1, 42.85], [4.2, 3.84, 41.04], [5.16, 2.1, 40.5], [4.22, 3.84, 38.84], [5.18, 2.1, 38.29], [3.23, 2.1, 36.47], [5.18, 2.1, 34.66], [4.22, 3.84, 34.11], [5.16, 2.12, 32.47], [4.18, 3.83, 31.89], [3.15, 2.14, 30.18], [4.2, 3.93, 28.13], [4.84, 1.98, 27.87], [2.23, 7.32, 45.27], [1.26, 9.06, 44.65], [0.28, 7.32, 42.85], [1.26, 9.06, 41.04], [2.22, 7.32, 40.5], [1.29, 9.06, 38.84], [2.24, 7.32, 38.29], [0.3, 7.32, 36.47], [2.24, 7.32, 34.66], [1.28, 9.06, 34.11], [2.23, 7.31, 32.44], [1.26, 9.06, 31.89], [0.35, 7.36, 30.03], [1.51, 8.98, 27.67], [2.49, 6.98, 27.37], [5.16, 5.58, 45.27], [4.19, 7.32, 44.65], [3.21, 5.58, 42.85], [4.2, 7.32, 41.04], [5.16, 5.58, 40.5], [4.22, 7.32, 38.84], [5.18, 5.58, 38.29], [3.23, 5.58, 36.47], [5.18, 5.58, 34.66], [4.22, 7.32, 34.11], [5.17, 5.59, 32.43], [4.21, 7.31, 31.89], [3.26, 5.58, 30.05], [4.34, 7.35, 28.28], [5.27, 5.75, 27.61], [5.16, 9.06, 45.27], [4.19, 0.36, 44.65], [3.21, 9.06, 42.85], [4.2, 0.36, 41.04], [5.16, 9.06, 40.5], [4.22, 0.36, 38.84], [5.18, 9.06, 38.29], [3.23, 9.06, 36.47], [5.18, 9.06, 34.66], [4.22, 0.37, 34.11], [5.15, 9.05, 32.44], [4.2, 0.39, 31.93], [3.18, 8.95, 30.04], [4.21, 0.28, 28.62], [5.28, 9.2, 27.44]], "largest_force_eV_per_A": 0.048}, "notes_on_the_results": {"warnings": ["LaYO₃'s bare levels, and so the dipole, are those of its partly filled plane, and may be far from a real surface's. So may the line-up, where the crystals hardly bond.", "In the slab of Sc₂O₂S, the elements' potentials have shifted from the bulk's by amounts that differ by 0.34 eV, and their mean places its edges."]}, "run_times": ["structure search with the learned potential PET-MAD and D3 (170 atoms): 250 s on 16 vCPUs (Intel Xeon).", "r²SCAN+rVV10 potentials and edges of a bulk crystal in our DFT code, 2 runs (10 to 20 atoms): 7 to 8 s each on 16 vCPUs (AMD EPYC, Intel Xeon).", "HSE06 band edges of a bulk crystal in our DFT code (20 atoms): 29 s on 60 vCPUs (AMD EPYC).", "HSE06 band edges of a bulk crystal in our DFT code (10 atoms): 10 s on 16 vCPUs (AMD EPYC).", "r²SCAN+rVV10 relaxation of a slab in our DFT code, 3 runs (80 to 170 atoms): 76 to 701 s each on 16 vCPUs (AMD EPYC, Intel Xeon).", "r²SCAN+rVV10 single point of a slab in our DFT code, 3 runs (80 to 170 atoms): 32 to 169 s each on 16 vCPUs (AMD EPYC)."]}